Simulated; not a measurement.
{"formula": "Cs2Al2O3F2", "space_group": "C2/m", "property": "Bader charges", "method": {"name": "r²SCAN, with Bader's analysis of the density", "program": "our DFT code", "known_error": "In our tests on over 100 crystals, our DFT code's and VASP's mean charges of an element differed by 0.01 e in the median, and by about 0.3 e at most, in perchlorates, where our DFT code's match a calculation with all the electrons."}, "notes": ["A Bader charge is not an oxidation state: in a salt it's usually smaller, and in an alloy it also counts how the atoms share the space.", "Our own script averages the atoms' charges, and gives any maximum of the density on a bond between two like atoms of a non-metal or metalloid to those atoms.", "The remaining notes are on the crystal's structure and ground state.", "The gap in r²SCAN is typically 20 to 30% too narrow, by our tests."], "structure": {"cell": {"a": 11.475, "b": 8.616, "c": 6.754, "beta": 90.8}, "sites": [["Cs", "4i", 0.0965, 0, 0.7347], ["Cs", "4i", 0.3494, 0, 0.3421], ["Al", "8j", 0.1271, 0.3078, 0.1263], ["O", "4e", 0.25, 0.25, 0], ["O", "4g", 0, 0.2581, 0], ["O", "4i", 0.3682, 0, 0.7979], ["F", "8j", 0.1263, 0.203, 0.3484]], "relaxed_in": "r²SCAN", "starting_structure": "a guess, made by putting other elements into another crystal's structure, and relaxing or resizing it with learned potentials"}, "values": {"mean_charges_e": {"Cs": 0.88, "Al": 2.57, "O": -1.7, "F": -0.91}, "mean_basin_volumes_Å3": {"Cs": 34.4, "Al": 3.5, "O": 18.4, "F": 17.9}}, "ground_state": {"method": "r²SCAN", "program": "our DFT code", "energy_above_hull_meV_per_atom": 0, "magnetic_order": "none"}, "run_times": {"this_property": ["Our DFT code, r²SCAN single point with Bader charges (18 atoms, 147 k-points): 15 s on 16 vCPUs (Intel Xeon)."]}}